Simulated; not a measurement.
{"material": "Cmcm ZrSi₂(010) on P-3m1 Nd₂O₂Se(01-11)", "family": "metals on semiconductors and insulators", "design": {"substrate": "Nd2O2Se", "film": "ZrSi2", "fit": 1}, "method": "One abrupt interface between two stoichiometric slabs in vacuum, at 0 K, with the film strained to the substrate. Indices are on the axes of each space group's standard setting. Each crystal was relaxed beforehand in r²SCAN+rVV10 in VASP. The learned potential PET-MAD ranked its faces and endings, and with D3 chose the arrangement, and but for magnetic metals and some other magnets set the film's thinning and inner displacements and each slab's far face, which DFT holds as they are. r²SCAN+rVV10 in our DFT code (PAW, 480 eV, dipole correction) relaxed up to 6 Å on each side of the interface, and the same atoms of each slab alone, for up to three pairs of endings. The values are those of the pair with the highest work of separation less the cost of its two cuts, which is the potential's less what the bare slabs gain in DFT. That pair's bare film is then compared, by its shape, with a table, made once beforehand, of the substrates that this library's calculations relaxed for the same cut of its face. Here the most like of them lies clearly above the lowest in a cell that tiles this one, of those with no more paired anions. So the film is also started from that lowest slab, strained to fit, and relaxed and run in the same way as the search's. It ends 0.28 J/m² lower, so the work of separation, the film's bare levels and the dipole are that film's. Band edges are those of the unstrained bulk crystals in HSE06, plus any spin–orbit shift, lined up by the atoms' potentials in each slab's middle, and followed to the interface along any field there. The spin–orbit shifts of Nd₂O₂Se are from r²SCAN in VASP.", "check_against_measurements": {"summary": "The barriers were compared with published measurements on 249 pairs, whatever face was measured and with a pair's two barriers related by its measured gap, and were 0.45 eV off for electrons and 0.53 for holes (root mean square), with the largest misses on wide gaps. Their differences between two substrates under one metal beat predicting none, though for electrons only narrowly without the gaps of over 5 eV, but those between two metals on one substrate didn't: they were 0.44 eV off against 0.38, though 70% of those measured at 0.2 eV or more had the right sign. The works were compared with those of 62 pairs, mostly from liquid drops on ceramics or glass and then raised by 28% (the median by which the solid metals' calculated surface energies exceed their liquids' measured surface tensions), and were 0.76 J/m² too high on average, most of all on nitrides, SiC and diamond, and their differences were worse than predicting none (1.04 against 0.54 J/m²). The dipole is unchecked. Where two metals' barriers were calculated to differ by 0.65 eV or more, the measured difference was typically a third of that, so a ranking of metals is the calculation's, and may not hold in real contacts. The 25 electron barriers that were calculated at 0.6 eV or less, with 1.5 eV or more for holes, were 0.5 eV too low on average. About a fifth of the library was added after this comparison: most of its magnets, ordered alloys and semimetals, every crystal of over 24 atoms, and those with Pr, Nd or a noble gas. Eleven electron barriers with those metals, seven of them Cr's, were then 0.77 eV off, or 0.43 without Cr on BN, which was 2.2 eV too low. Three more were stopped unfinished.", "properties": {"electron barrier": {"bar": "missed, with an error in a change of substrate of 0.63 eV, against a bar of 0.40 and 1.31 for predicting no change", "least_change_taken_as_resolved": "0.65 eV"}, "hole barrier": {"bar": "missed, with an error in a change of substrate of 0.80 eV, against a bar of 0.40 and 1.71 for predicting no change", "least_change_taken_as_resolved": "0.8 eV"}}, "failed": {"a barrier's change between two metals on one substrate": "an error of 0.44 eV, against a bar of 0.40 and 0.38 for predicting no change", "work of separation": "an error in a change of 1.04 J/m², against a bar of 0.45 and 0.54 for predicting no change"}}, "known_limit": "Against measurements of liquid metals on crystals with a gap, this method's works of separation did worse than predicting no change. They are those of ideal, clean faces, and can be many times the measured ones, above all on diamond, SiC and nitrides.", "warnings": ["The 4f electrons of Nd are held in the core, as for a trivalent atom, by pslibrary's PAW files with an added f projector that was set by agreement with VASP.", "In real Nd₂O₂Se, 4f levels can lie inside this gap, which may then be narrower, and neither code has them.", "Nothing tests how far the two crystals would react in time, or whether this interface could be grown. Other faces, endings or oxygen contents can give very different values."], "caution": "Some of these results are doubtful; see the notes after them.", "substrate": {"formula": "Nd2O2Se", "space_group": "P-3m1", "lattice_lengths_A": [3.991, 3.991, 7.023], "face": "(01-11)", "cells_in_the_ending": 1, "outer_planes_before_relaxing": "O, Nd₂Se at 0.9 Å, O at 1.8 Å", "on_the_relaxed_bare_face": "each element's outermost atom lies at a depth of 0.0 Å for O, 0.5 Å for Se and 0.6 Å for Nd", "hse06_gap_eV": 2.98, "r2scan_rvv10_gap_without_spin_orbit_coupling_eV": 2.46, "spin_orbit_coupling_included": true, "bare_ionisation_energy_eV": 5.23, "bare_electron_affinity_eV": 2.24}, "film": {"formula": "ZrSi2", "space_group": "Cmcm", "lattice_lengths_A": [3.682, 14.811, 3.664], "face": "(010)", "cells_in_the_ending": 1, "outer_planes_before_relaxing": "Zr, Si at 0.8 Å, Si at 2.3 Å", "on_the_relaxed_bare_face": "each element's outermost atom lies at a depth of 0.0 Å for Si and 1.2 Å for Zr", "note": "The lattice lengths are the unstrained crystal's, and the bare levels the strained film's.", "bare_work_function_eV": 4.17}, "fit": "10 cells of ZrSi₂(010) on 4 of Nd₂O₂Se(01-11), with [201] along [2-1-10], in 124.9 Å² and 240 atoms; the film is strained by −2.9% and −4.6% in the plane and +3.5% along its normal", "values": {"electron_barrier_eV": 0.44, "hole_barrier_eV": 2.54, "work_of_separation_J_per_m2": 1.11, "shortest_distance_across_A": 2.14, "interface_dipole_eV": 1.48}, "standard_errors": {}, "definitions": {"electron_barrier_eV": "The substrate's conduction edge less the Fermi level.", "hole_barrier_eV": "The Fermi level less the substrate's valence edge.", "work_of_separation_J_per_m2": "The energy to part the interface into two relaxed slabs, with the film still strained.", "shortest_distance_across_A": "The shortest distance between an atom of the substrate and one of the film.", "interface_dipole_eV": "How far joining raises the film's levels against the substrate's, from where a common vacuum level puts them."}, "search": ["the learned potential PET-MAD, with D3's dispersion, relaxed 30 placings of 3 pairs of endings, and has a work of separation of 1.50 J/m² for this one, against its own bare slabs", "Nd₂O₂Se ends, before relaxing and in one cell of its face, in O, Nd₂Se at 0.9 Å, O at 1.8 Å", "ZrSi₂ ends, before relaxing and in one cell of its face, in Zr, Si at 0.8 Å, Si at 2.3 Å", "the potential has no spin, and was given La in place of Nd"], "other_endings": ["with ZrSi₂ ending in Si₂, Zr at 2.1 Å, Si at 2.9 Å, the search's own cells rank 0.30 J/m² behind in the same DFT, and that pair was taken no further", "with ZrSi₂ ending in Si, Zr at 0.8 Å, Si₂ at 2.9 Å, the search's own cells rank 0.30 J/m² behind in the same DFT, and that pair was taken no further"], "bonding": "shortest distance across 2.14 Å (Zr–O, the film's atom first); contacts within 1.17 times their covalent radii and 0.7 Å of both atoms' shortest: Zr–O 4.0 per nm² at 2.14–2.53 Å, Zr–Se 5.6 per nm² at 2.78–3.26 Å, Zr–Nd 2.4 per nm² at 3.28–3.51 Å, Si–Nd 1.6 per nm² at 3.36–3.45 Å", "structure": {"cell_A": [[-7.981, 0.0, 0.0], [0.0, -15.655, 0.0], [0.0, 0.0, 46.08]], "symbols": "O Nd Se Nd O O Nd Se Nd O O Nd Se Nd O O Nd Se Nd O O Nd Se Nd O O Nd Se Nd O O Nd Se Nd O O Nd Se Nd O O Nd Se Nd O O Nd Se Nd O O Nd Se Nd O O Nd Se Nd O O Nd Se Nd O O Nd Se Nd O O Nd Se Nd O O Nd Se Nd O O Nd Se Nd O O Nd Se Nd O O Nd Se Nd O O Nd Se Nd O O Nd Se Nd O O Nd Se Nd O O Nd Se Nd O O Nd Se Nd O Si Si Zr Si Si Zr Si Si Zr Si Si Zr Si Si Zr Si Si Zr Si Si Zr Si Si Zr Si Si Zr Si Si Zr Si Si Zr Si Si Zr Si Si Zr Si Si Zr Si Si Zr Si Si Zr Si Si Zr Si Si Zr Si Si Zr Si Si Zr Si Si Zr Si Si Zr Si Si Zr Si Si Zr Si Si Zr Si Si Zr Si Si Zr Si Si Zr Si Si Zr Si Si Zr Si Si Zr Si Si Zr Si Si Zr Si Si Zr Si Si Zr Si Si Zr Si Si Zr Si Si Zr Si Si Zr Si Si Zr", "substrate_atoms": 120, "positions_from_the_learned_potential_A": [[-2.0, -4.56, 6.8], [-4.0, -5.63, 7.38], [-3.99, -0.2, 7.32], [-2.0, -2.49, 7.77], [-3.99, -3.52, 8.57], [-3.99, -6.14, 9.75], [-2.0, -7.21, 10.53], [-2.0, -1.69, 10.7], [-3.99, -4.02, 10.89], [-2.0, -5.1, 11.67], [-2.0, -7.7, 12.96], [-2.0, -0.92, 13.73], [-3.99, -3.25, 13.87], [-2.0, -5.58, 14.0], [-3.99, -6.63, 14.77], [-2.0, -1.4, 16.06], [-3.99, -2.45, 16.83], [-2.0, -4.78, 16.97], [-3.99, -7.1, 17.11], [-3.99, -0.32, 17.87], [-4.01, -2.91, 19.26], [-2.03, -3.98, 20.01], [-4.02, -6.3, 20.33], [-4.0, -0.77, 20.25], [-1.98, -1.81, 21.12], [-2.18, -4.44, 22.45], [-4.18, -5.39, 23.31], [-6.0, -7.66, 24.01], [-2.26, -2.25, 23.46], [-4.37, -3.17, 24.17], [-0.0, -12.38, 6.8], [-2.0, -13.46, 7.38], [-2.0, -8.03, 7.32], [-0.0, -10.32, 7.77], [-2.0, -11.34, 8.57], [-2.0, -13.97, 9.75], [-0.0, -15.04, 10.53], [-0.0, -9.52, 10.7], [-2.0, -11.85, 10.89], [-7.98, -12.93, 11.67], [-0.0, -15.53, 12.96], [-7.98, -8.75, 13.73], [-2.0, -11.08, 13.87], [-0.0, -13.4, 14.0], [-2.0, -14.45, 14.77], [-0.0, -9.23, 16.06], [-2.0, -10.28, 16.83], [-7.98, -12.6, 16.97], [-2.0, -14.93, 17.11], [-2.0, -8.15, 17.87], [-1.95, -10.72, 19.24], [-7.94, -11.8, 19.94], [-1.97, -14.13, 20.09], [-1.96, -8.59, 20.26], [-7.94, -9.67, 21.17], [-7.8, -12.35, 22.31], [-1.85, -13.51, 22.97], [-4.0, -15.58, 23.45], [-7.82, -10.33, 23.44], [-1.83, -11.54, 24.16], [-5.99, -4.56, 6.8], [-0.01, -5.63, 7.38], [-0.0, -0.2, 7.32], [-5.99, -2.49, 7.77], [-0.0, -3.52, 8.57], [-0.0, -6.14, 9.75], [-5.99, -7.21, 10.53], [-5.99, -1.69, 10.7], [-0.0, -4.02, 10.89], [-5.99, -5.1, 11.67], [-5.99, -7.7, 12.96], [-5.99, -0.92, 13.73], [0.0, -3.25, 13.87], [-5.99, -5.58, 14.0], [-7.98, -6.63, 14.77], [-5.99, -1.4, 16.06], [-7.98, -2.45, 16.83], [-5.99, -4.78, 16.97], [-0.0, -7.1, 17.11], [-7.98, -0.32, 17.87], [-0.03, -2.91, 19.24], [-6.03, -3.99, 19.98], [-0.03, -6.3, 20.29], [-0.02, -0.77, 20.21], [-6.03, -1.81, 21.07], [-6.23, -4.41, 22.41], [-0.18, -5.43, 23.26], [-1.86, -7.92, 23.8], [-6.28, -2.24, 23.34], [-0.45, -3.23, 24.43], [-3.99, -12.38, 6.8], [-5.99, -13.46, 7.38], [-5.99, -8.03, 7.32], [-3.99, -10.32, 7.77], [-5.99, -11.34, 8.57], [-5.99, -13.97, 9.75], [-3.99, -15.04, 10.53], [-3.99, -9.52, 10.7], [-5.99, -11.85, 10.89], [-3.99, -12.93, 11.67], [-3.99, -15.53, 12.96], [-3.99, -8.75, 13.73], [-5.99, -11.08, 13.87], [-3.99, -13.4, 14.0], [-5.99, -14.45, 14.77], [-3.99, -9.23, 16.06], [-5.99, -10.28, 16.83], [-3.99, -12.6, 16.97], [-5.99, -14.93, 17.11], [-5.99, -8.15, 17.87], [-5.97, -10.71, 19.24], [-3.96, -11.8, 19.91], [-5.96, -14.13, 20.19], [-5.98, -8.59, 20.27], [-3.97, -9.64, 21.08], [-3.81, -12.31, 22.25], [-5.76, -13.26, 23.12], [-7.8, -15.44, 23.94], [-3.67, -10.21, 23.34], [-5.66, -11.04, 24.11], [-5.04, -6.81, 39.28], [-4.25, -9.16, 39.27], [-5.84, -8.38, 37.05], [-3.45, -7.59, 36.23], [-7.44, -7.59, 34.68], [-5.05, -6.81, 33.79], [-6.64, -6.03, 31.62], [-5.84, -8.38, 31.61], [-4.25, -9.18, 29.45], [-4.98, -6.78, 28.56], [-5.81, -8.43, 27.17], [-6.54, -6.1, 26.42], [-6.63, -9.94, 39.28], [-5.84, -12.29, 39.27], [-7.44, -11.51, 37.05], [-5.04, -10.73, 36.23], [-1.06, -10.72, 34.68], [-6.64, -9.94, 33.79], [-0.26, -9.16, 31.62], [-7.44, -11.51, 31.61], [-5.87, -12.33, 29.45], [-6.69, -10.0, 28.61], [-7.56, -11.49, 26.94], [-0.29, -9.03, 26.39], [-1.84, -8.38, 39.28], [-1.05, -10.73, 39.27], [-2.65, -9.94, 37.05], [-0.26, -9.16, 36.23], [-4.25, -9.16, 34.68], [-1.86, -8.38, 33.79], [-3.45, -7.59, 31.62], [-2.65, -9.94, 31.61], [-1.11, -10.72, 29.45], [-1.88, -8.35, 28.5], [-2.77, -9.92, 26.95], [-3.46, -7.62, 26.17], [-5.04, -14.64, 39.28], [-4.25, -1.33, 39.27], [-5.84, -0.55, 37.05], [-3.45, -15.42, 36.23], [-7.44, -15.42, 34.68], [-5.05, -14.64, 33.79], [-6.64, -13.86, 31.62], [-5.84, -0.55, 31.61], [-4.22, -1.33, 29.44], [-5.05, -14.65, 28.46], [-5.83, -0.64, 26.95], [-6.79, -13.95, 26.35], [-0.25, -13.07, 39.28], [-7.44, -15.42, 39.27], [-1.05, -14.64, 37.05], [-6.64, -13.86, 36.23], [-2.65, -13.86, 34.68], [-0.26, -13.07, 33.79], [-1.85, -12.29, 31.62], [-1.05, -14.64, 31.61], [-7.44, -15.41, 29.45], [-0.32, -13.08, 28.51], [-1.19, -14.63, 26.92], [-1.93, -12.2, 26.19], [-3.44, -11.51, 39.28], [-2.65, -13.86, 39.27], [-4.24, -13.07, 37.05], [-1.85, -12.29, 36.23], [-5.85, -12.29, 34.68], [-3.45, -11.51, 33.79], [-5.04, -10.72, 31.62], [-4.25, -13.07, 31.61], [-2.68, -13.85, 29.44], [-3.52, -11.53, 28.47], [-4.35, -13.08, 26.82], [-5.24, -10.77, 26.23], [-6.63, -2.12, 39.28], [-5.84, -4.46, 39.27], [-7.44, -3.68, 37.05], [-5.04, -2.9, 36.23], [-1.06, -2.9, 34.68], [-6.64, -2.11, 33.79], [-0.26, -1.33, 31.62], [-7.44, -3.68, 31.61], [-5.8, -4.46, 29.46], [-6.6, -2.09, 28.62], [-7.25, -3.7, 27.08], [-0.21, -1.38, 26.25], [-1.84, -0.55, 39.28], [-1.05, -2.9, 39.27], [-2.65, -2.12, 37.05], [-0.26, -1.33, 36.23], [-4.25, -1.33, 34.68], [-1.86, -0.55, 33.79], [-3.45, -15.42, 31.62], [-2.65, -2.12, 31.61], [-1.03, -2.88, 29.46], [-1.85, -0.53, 28.53], [-2.61, -2.05, 26.96], [-3.53, -15.41, 26.19], [-0.25, -5.25, 39.28], [-7.44, -7.6, 39.27], [-1.05, -6.81, 37.05], [-6.64, -6.03, 36.23], [-2.65, -6.03, 34.68], [-0.26, -5.25, 33.79], [-1.85, -4.46, 31.62], [-1.05, -6.81, 31.61], [-7.44, -7.6, 29.46], [-0.23, -5.24, 28.58], [-1.06, -6.7, 26.94], [-1.63, -4.32, 26.3], [-3.44, -3.68, 39.28], [-2.65, -6.03, 39.27], [-4.24, -5.25, 37.05], [-1.85, -4.46, 36.23], [-5.85, -4.46, 34.68], [-3.45, -3.68, 33.79], [-5.04, -2.9, 31.62], [-4.25, -5.25, 31.61], [-2.63, -6.02, 29.46], [-3.4, -3.68, 28.49], [-4.07, -5.29, 26.87], [-4.88, -2.97, 26.27]], "relaxed_positions_A": [[-2.0, -4.56, 6.8], [-4.0, -5.63, 7.38], [-3.99, -0.2, 7.32], [-2.0, -2.49, 7.77], [-3.99, -3.52, 8.57], [-3.99, -6.14, 9.75], [-2.0, -7.21, 10.53], [-2.0, -1.69, 10.7], [-3.99, -4.02, 10.89], [-2.0, -5.1, 11.67], [-2.0, -7.7, 12.96], [-2.0, -0.92, 13.73], [-3.99, -3.25, 13.87], [-2.0, -5.58, 14.0], [-3.99, -6.63, 14.77], [-2.0, -1.4, 16.06], [-3.99, -2.45, 16.83], [-2.0, -4.78, 16.97], [-3.99, -7.1, 17.11], [-3.99, -0.32, 17.87], [-4.01, -2.92, 19.17], [-2.04, -3.97, 19.97], [-4.01, -6.3, 20.18], [-4.01, -0.79, 20.2], [-2.0, -1.8, 20.97], [-2.22, -4.41, 22.27], [-4.22, -5.31, 23.2], [-5.87, -7.69, 23.67], [-2.3, -2.25, 23.31], [-4.37, -3.11, 23.92], [-0.0, -12.38, 6.8], [-2.0, -13.46, 7.38], [-2.0, -8.03, 7.32], [-0.0, -10.32, 7.77], [-2.0, -11.34, 8.57], [-2.0, -13.97, 9.75], [-0.0, -15.04, 10.53], [-0.0, -9.52, 10.7], [-2.0, -11.85, 10.89], [-7.98, -12.93, 11.67], [0.0, -15.53, 12.96], [-7.98, -8.75, 13.73], [-2.0, -11.08, 13.87], [0.0, -13.4, 14.0], [-2.0, -14.45, 14.77], [0.0, -9.23, 16.06], [-2.0, -10.28, 16.83], [-7.98, -12.6, 16.97], [-2.0, -14.93, 17.11], [-2.0, -8.15, 17.87], [-1.94, -10.73, 19.16], [-7.91, -11.79, 19.9], [-1.96, -14.13, 20.02], [-1.94, -8.61, 20.22], [-7.92, -9.66, 21.01], [-7.79, -12.36, 22.15], [-1.81, -13.47, 22.89], [-4.0, -15.57, 23.19], [-7.77, -10.35, 23.3], [-1.8, -11.44, 24.0], [-5.99, -4.56, 6.8], [-0.01, -5.63, 7.38], [-0.0, -0.2, 7.32], [-5.99, -2.49, 7.77], [-0.0, -3.52, 8.57], [-0.0, -6.14, 9.75], [-5.99, -7.21, 10.53], [-5.99, -1.69, 10.7], [-0.0, -4.02, 10.89], [-5.99, -5.1, 11.67], [-5.99, -7.7, 12.96], [-5.99, -0.92, 13.73], [0.0, -3.25, 13.87], [-5.99, -5.58, 14.0], [-7.98, -6.63, 14.77], [-5.99, -1.4, 16.06], [-7.98, -2.45, 16.83], [-5.99, -4.78, 16.97], [0.0, -7.1, 17.11], [-7.98, -0.32, 17.87], [-0.04, -2.92, 19.15], [-6.04, -3.98, 19.93], [-0.03, -6.32, 20.15], [-0.02, -0.79, 20.17], [-6.03, -1.81, 20.91], [-6.28, -4.4, 22.23], [-0.23, -5.37, 23.17], [-1.77, -8.0, 23.58], [-6.32, -2.29, 23.2], [-0.46, -3.17, 24.25], [-3.99, -12.38, 6.8], [-5.99, -13.46, 7.38], [-5.99, -8.03, 7.32], [-3.99, -10.32, 7.77], [-5.99, -11.34, 8.57], [-5.99, -13.97, 9.75], [-3.99, -15.04, 10.53], [-3.99, -9.52, 10.7], [-5.99, -11.85, 10.89], [-3.99, -12.93, 11.67], [-3.99, -15.53, 12.96], [-3.99, -8.75, 13.73], [-5.99, -11.08, 13.87], [-3.99, -13.4, 14.0], [-5.99, -14.45, 14.77], [-3.99, -9.23, 16.06], [-5.99, -10.28, 16.83], [-3.99, -12.6, 16.97], [-5.99, -14.93, 17.11], [-5.99, -8.15, 17.87], [-5.95, -10.72, 19.15], [-3.94, -11.79, 19.88], [-5.95, -14.13, 20.07], [-5.96, -8.6, 20.23], [-3.94, -9.63, 20.94], [-3.77, -12.3, 22.13], [-5.76, -13.25, 23.02], [-7.85, -15.52, 23.58], [-3.64, -10.23, 23.2], [-5.65, -11.05, 23.9], [-5.08, -6.84, 39.09], [-4.29, -9.19, 39.08], [-5.88, -8.4, 36.86], [-3.49, -7.62, 36.04], [-7.48, -7.62, 34.49], [-5.09, -6.84, 33.6], [-6.68, -6.05, 31.43], [-5.88, -8.4, 31.42], [-4.3, -9.19, 29.25], [-5.01, -6.8, 28.3], [-5.87, -8.47, 26.92], [-6.59, -6.14, 26.18], [-6.67, -9.97, 39.09], [-5.88, -12.32, 39.08], [-7.48, -11.54, 36.86], [-5.09, -10.75, 36.04], [-1.1, -10.75, 34.49], [-6.69, -9.97, 33.6], [-0.3, -9.19, 31.43], [-7.48, -11.53, 31.42], [-5.92, -12.35, 29.25], [-6.73, -10.01, 28.42], [-7.57, -11.52, 26.79], [-0.38, -9.09, 26.27], [-1.89, -8.4, 39.09], [-1.1, -10.75, 39.08], [-2.69, -9.97, 36.86], [-0.3, -9.19, 36.04], [-4.29, -9.19, 34.49], [-1.9, -8.4, 33.6], [-3.49, -7.62, 31.43], [-2.69, -9.97, 31.42], [-1.15, -10.76, 29.25], [-1.9, -8.35, 28.35], [-2.82, -9.94, 26.88], [-3.49, -7.69, 25.9], [-5.08, -14.67, 39.09], [-4.29, -1.36, 39.08], [-5.88, -0.58, 36.86], [-3.49, -15.45, 36.04], [-7.48, -15.45, 34.49], [-5.09, -14.67, 33.6], [-6.68, -13.88, 31.43], [-5.88, -0.58, 31.42], [-4.26, -1.35, 29.22], [-5.1, -14.66, 28.25], [-5.85, -0.66, 26.69], [-6.82, -13.97, 26.18], [-0.29, -13.1, 39.09], [-7.48, -15.45, 39.08], [-1.09, -14.67, 36.86], [-6.68, -13.88, 36.04], [-2.7, -13.88, 34.49], [-0.3, -13.1, 33.6], [-1.89, -12.32, 31.43], [-1.1, -14.67, 31.42], [-7.48, -15.45, 29.24], [-0.36, -13.13, 28.31], [-1.24, -14.65, 26.64], [-1.93, -12.19, 26.0], [-3.48, -11.54, 39.09], [-2.69, -13.88, 39.08], [-4.29, -13.1, 36.86], [-1.89, -12.32, 36.04], [-5.89, -12.32, 34.49], [-3.49, -11.53, 33.6], [-5.09, -10.75, 31.43], [-4.29, -13.1, 31.42], [-2.72, -13.89, 29.24], [-3.57, -11.59, 28.29], [-4.38, -13.1, 26.57], [-5.28, -10.79, 26.0], [-6.67, -2.14, 39.09], [-5.88, -4.49, 39.08], [-7.48, -3.71, 36.86], [-5.09, -2.92, 36.04], [-1.1, -2.92, 34.49], [-6.69, -2.14, 33.6], [-0.3, -1.36, 31.43], [-7.48, -3.71, 31.42], [-5.85, -4.49, 29.25], [-6.63, -2.12, 28.35], [-7.28, -3.74, 26.82], [-0.24, -1.42, 26.01], [-1.89, -0.58, 39.09], [-1.1, -2.93, 39.08], [-2.69, -2.14, 36.86], [-0.3, -1.36, 36.04], [-4.29, -1.36, 34.49], [-1.9, -0.58, 33.6], [-3.49, -15.45, 31.43], [-2.69, -2.14, 31.42], [-1.07, -2.91, 29.23], [-1.89, -0.55, 28.3], [-2.66, -2.05, 26.73], [-3.58, -15.4, 25.94], [-0.29, -5.27, 39.09], [-7.48, -7.62, 39.08], [-1.09, -6.84, 36.86], [-6.68, -6.06, 36.04], [-2.7, -6.06, 34.49], [-0.3, -5.27, 33.6], [-1.89, -4.49, 31.43], [-1.1, -6.84, 31.42], [-7.46, -7.61, 29.26], [-0.27, -5.28, 28.34], [-1.12, -6.74, 26.69], [-1.68, -4.34, 26.13], [-3.48, -3.71, 39.09], [-2.69, -6.06, 39.08], [-4.29, -5.27, 36.86], [-1.89, -4.49, 36.04], [-5.89, -4.49, 34.49], [-3.49, -3.71, 33.6], [-5.09, -2.92, 31.43], [-4.29, -5.27, 31.42], [-2.67, -6.04, 29.27], [-3.44, -3.72, 28.25], [-4.1, -5.33, 26.56], [-4.93, -3.0, 26.05]], "largest_force_eV_per_A": 0.064}, "notes_on_the_results": {"warnings": ["Alone, the slab of ZrSi₂ has rearranged, moving an atom of Si by 1.9 Å. Its bare levels are that slab's, and the work is measured against it.", "The joined cell is the search's own, and wasn't started again from the lower bare film, so it may not be the lowest. A lower one would have a higher work, and could have another line-up and dipole.", "The comparison with measurements had each search's own bare slabs and joined cell, so it doesn't test a work that is found this way."]}, "run_times": ["structure search with the learned potential PET-MAD and D3 (240 atoms): 264 s on 16 vCPUs (Intel Xeon).", "r²SCAN+rVV10 potentials and edges of a bulk crystal in our DFT code (5 atoms): 5 s on 16 vCPUs (AMD EPYC).", "HSE06 band edges of a bulk crystal in our DFT code (5 atoms): 28 s on 16 vCPUs (AMD EPYC).", "r²SCAN+rVV10 relaxation of a slab in our DFT code, 6 runs (120 to 240 atoms): 113 to 1,404 s each on 16 vCPUs (AMD EPYC).", "r²SCAN+rVV10 single point of a slab in our DFT code, 7 runs (120 to 240 atoms): 50 to 575 s each on 16 vCPUs (AMD EPYC, Intel Xeon).", "r²SCAN+rVV10 relaxation of a slab in our DFT code (120 atoms): 200 s on 16 vCPUs (AMD EPYC).", "r²SCAN+rVV10 relaxation of the film that starts from the table's slab in our DFT code (120 atoms): 143 s on 16 vCPUs (Intel Xeon).", "r²SCAN+rVV10 single point of the film that starts from the table's slab in our DFT code (120 atoms): 205 s on 16 vCPUs (Intel Xeon).", "HSE06 band edges of Nd₂O₂Se, at listed points and over the zone, in our DFT code (5 atoms): 12 s on 16 vCPUs (AMD EPYC)."]}